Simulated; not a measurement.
{"material": "Fd-3m Ge(100) on I4/mmm Sr₃Ti₂O₇(001)", "family": "junctions of semiconductors and insulators", "design": {"substrate": "Sr3Ti2O7", "film": "Ge", "fit": 1}, "method": "One abrupt interface between two stoichiometric slabs in vacuum, at 0 K, with the film strained to the substrate. Indices are on the axes of each space group's standard setting. Each crystal was relaxed beforehand in r²SCAN+rVV10 in VASP. The learned potential PET-MAD ranked its faces and endings, and with D3 chose the arrangement, and but for magnetic metals and some other magnets set the film's thinning and inner displacements and each slab's far face, which DFT holds as they are. r²SCAN+rVV10 in our DFT code (PAW, 480 eV, dipole correction) relaxed up to 6 Å on each side of the interface, and the same atoms of each slab alone, for up to three pairs of endings. The values are those of the pair with the highest work of separation less the cost of its two cuts, which is the potential's less what the bare slabs gain in DFT. Band edges are those of the unstrained bulk crystals in HSE06, plus any spin–orbit shift from r²SCAN in VASP, lined up by the atoms' potentials in each slab's middle, and followed to the interface along any field there.", "check_against_measurements": {"summary": "The valence offsets were compared with published measurements on 103 pairs, whatever face was measured, and the conduction offsets on 40, many of them derived from measured gaps. They were 0.91 and 0.93 eV off (root mean square). Half of the valence offsets were within 0.38 eV, but 19 missed by over 1 eV, and the worst by 3.9 eV. Sorted afterwards, those with a face that is said to be made neutral by a partly filled plane, or with a warning of a field, did no better than predicting no change, and those with a gap of over 6 eV were about 1.2 eV off. The work and the dipole are unchecked. About a fifth of the library was added after this comparison: most of its magnets, ordered alloys and semimetals, every crystal of over 24 atoms, and those with Pr, Nd or a noble gas.", "properties": {"valence offset": {"bar": "missed, with a mean error in a change of 0.92 eV, against a bar of 0.35 and 1.76 for predicting no change", "least_change_taken_as_resolved": "0.95 eV"}, "conduction offset": {"bar": "missed, with a mean error in a change of 0.70 eV, against a bar of 0.35 and 1.42 for predicting no change", "least_change_taken_as_resolved": "0.95 eV"}}}, "known_limit": "Our DFT code often warns that a k-mesh, which is shifted off Γ, lacks the crystal's symmetry. For 107 bulk crystals with that warning, the HSE06 gaps were within 0.1 eV of VASP's. Its effect on the slabs is untested.", "warnings": ["Nothing tests how far the two crystals would react in time, or whether this interface could be grown. Other faces, endings or oxygen contents can give very different values."], "caution": "Some of these results are doubtful; see the notes after them.", "substrate": {"formula": "Sr3Ti2O7", "space_group": "I4/mmm", "lattice_lengths_A": [3.896, 3.896, 20.329], "face": "(001)", "cells_in_the_ending": 1, "outer_planes_before_relaxing": "SrO, TiO₂ at 2.0 Å", "on_the_relaxed_bare_face": "each element's outermost atom lies at a depth of 0.0 Å for O, 0.2 Å for Sr and 1.9 Å for Ti", "hse06_gap_eV": 3.45, "r2scan_rvv10_gap_without_spin_orbit_coupling_eV": 2.35, "spin_orbit_coupling_included": true, "bare_ionisation_energy_eV": 4.75, "bare_electron_affinity_eV": 1.3}, "film": {"formula": "Ge", "space_group": "Fd-3m", "lattice_lengths_A": [5.658, 5.658, 5.658], "face": "(100)", "cells_in_the_ending": 1, "outer_planes_before_relaxing": "Ge, Ge at 1.4 Å, Ge at 2.8 Å", "note": "The lattice lengths are the unstrained crystal's, and the bare levels the strained film's.", "hse06_gap_eV": 0.67, "r2scan_rvv10_gap_without_spin_orbit_coupling_eV": 0.44, "spin_orbit_coupling_included": true, "bare_ionisation_energy_eV": 4.6, "bare_electron_affinity_eV": 3.93}, "fit": "1 cell of Ge(100) on 1 of Sr₃Ti₂O₇(001), with [01-1] along [010], in 15.2 Å² and 42 atoms; the film is strained by −2.6% and −2.6% in the plane and +2.5% along its normal", "values": {"valence_offset_eV": 3.58, "conduction_offset_eV": 0.8, "work_of_separation_J_per_m2": 1.4, "shortest_distance_across_A": 1.98, "interface_dipole_eV": 3.44, "alignment": "a broken gap (type III), with the lower conduction edge in Sr₃Ti₂O₇ and the higher valence edge in Ge"}, "standard_errors": {"valence_offset_eV": 0.2, "conduction_offset_eV": 0.2, "interface_dipole_eV": 0.2}, "definitions": {"valence_offset_eV": "The film's valence edge less the substrate's.", "conduction_offset_eV": "The film's conduction edge less the substrate's.", "work_of_separation_J_per_m2": "The energy to part the interface into two relaxed slabs, with the film still strained.", "shortest_distance_across_A": "The shortest distance between an atom of the substrate and one of the film.", "interface_dipole_eV": "How far joining raises the film's levels against the substrate's, from where a common vacuum level puts them.", "standard_errors": "Rough allowances for tied endings, a field in a slab, charge in r²SCAN's bands or a semimetal's gap on the k-mesh. They aren't statistical, and leave out the method's own error."}, "search": ["the learned potential PET-MAD, with D3's dispersion, relaxed 32 placings, and has a work of separation of 1.37 J/m² for this one", "Sr₃Ti₂O₇ ends, before relaxing and in one cell of its face, in SrO, TiO₂ at 2.0 Å", "Ge ends, before relaxing and in one cell of its face, in Ge, Ge at 1.4 Å, Ge at 2.8 Å", "the far face of Ge, away from the interface, is capped with hydrogen, which the count of atoms includes"], "other_endings": [], "bonding": "shortest distance across 1.98 Å (Ge–O, the film's atom first); contacts within 1.17 times their covalent radii and 0.7 Å of both atoms' shortest: Ge–O 6.6 per nm² at 1.98 Å, Ge–Sr 6.6 per nm² at 3.55 Å", "structure": {"cell_A": [[3.896, 0.0, 0.0], [0.0, 3.896, 0.0], [0.0, 0.0, 56.0]], "symbols": "O Sr Ti O O Sr O O O Ti Sr O O Sr Ti O O Sr O O O Ti Sr O Ge Ge Ge Ge Ge Ge Ge Ge Ge Ge Ge Ge Ge Ge Ge Ge H H", "substrate_atoms": 24, "positions_from_the_learned_potential_A": [[3.89, 3.89, 6.84], [1.96, 1.95, 7.04], [0.01, 0.0, 8.75], [3.89, 1.95, 8.79], [1.95, 3.89, 8.79], [1.95, 1.95, 10.77], [3.89, 3.89, 10.76], [0.0, 1.95, 12.7], [1.95, 0.0, 12.7], [0.0, 0.0, 12.73], [1.95, 1.95, 14.49], [0.0, 0.0, 14.68], [1.95, 1.95, 16.97], [0.0, 0.0, 17.16], [1.95, 1.95, 18.93], [1.95, 3.9, 18.95], [3.9, 1.95, 18.95], [3.89, 3.89, 20.9], [1.95, 1.95, 20.93], [1.95, 0.0, 22.88], [0.0, 1.93, 22.89], [1.94, 1.92, 22.84], [0.0, 3.78, 24.69], [1.95, 2.07, 24.87], [1.95, 0.32, 48.2], [0.0, 0.31, 46.78], [0.0, 2.25, 45.34], [1.95, 2.25, 43.89], [1.94, 0.31, 42.45], [3.89, 0.31, 41.0], [3.89, 2.25, 39.55], [1.94, 2.25, 38.1], [1.94, 0.31, 36.65], [3.89, 0.31, 35.2], [3.89, 2.25, 33.75], [1.94, 2.25, 32.3], [1.95, 0.31, 30.85], [0.0, 0.37, 29.39], [0.0, 2.32, 27.9], [1.95, 1.4, 26.68], [1.95, 3.05, 49.16], [1.94, 1.51, 49.13]], "relaxed_positions_A": [[3.89, 3.89, 6.84], [1.96, 1.95, 7.04], [0.01, 0.0, 8.75], [3.89, 1.95, 8.79], [1.95, 3.89, 8.79], [1.95, 1.95, 10.77], [3.89, 3.89, 10.76], [0.0, 1.95, 12.7], [1.95, 0.0, 12.7], [0.0, 0.0, 12.73], [1.95, 1.95, 14.49], [0.0, 0.0, 14.68], [1.95, 1.95, 16.97], [0.0, 0.0, 17.16], [1.95, 1.95, 18.93], [1.95, 3.9, 18.95], [3.9, 1.95, 18.95], [3.9, 3.88, 20.91], [1.95, 1.96, 20.91], [1.95, 0.01, 22.86], [0.0, 1.94, 22.87], [1.95, 1.91, 22.85], [-0.0, 3.78, 24.69], [1.95, 2.06, 24.83], [1.96, 0.31, 48.21], [0.01, 0.29, 46.8], [0.01, 2.24, 45.36], [1.95, 2.24, 43.91], [1.95, 0.29, 42.46], [3.9, 0.29, 41.01], [3.9, 2.24, 39.56], [1.95, 2.24, 38.11], [1.95, 0.29, 36.66], [3.9, 0.29, 35.21], [3.9, 2.24, 33.76], [1.95, 2.24, 32.31], [1.95, 0.29, 30.86], [0.0, 0.34, 29.41], [0.0, 2.29, 27.92], [1.95, 1.39, 26.69], [1.95, 3.04, 49.18], [1.95, 1.5, 49.15]], "largest_force_eV_per_A": 0.028}, "notes_on_the_results": {"warnings": ["The slab of Sr₃Ti₂O₇ carries a field, by which its levels are put 0.16 eV lower at the interface than in its middle. The values are less sure for that.", "Alone, the slab of Ge has states deep in its gap, as a face that isn't fully reconstructed does. Its bare levels, the dipole and the work may therefore be far from a real surface's, and so may the line-up where the crystals hardly bond.", "In r²SCAN's narrower gaps the two crystals' bands overlap, so charge that passes between them may make the offsets too small."]}, "run_times": ["structure search with the learned potential PET-MAD and D3 (42 atoms): 109 s on 16 vCPUs (AMD EPYC).", "r²SCAN+rVV10 potentials and edges of a bulk crystal in our DFT code, 2 runs (2 to 12 atoms): 3 to 9 s each on 16 vCPUs (AMD EPYC).", "HSE06 band edges of a bulk crystal in our DFT code, 2 runs (2 to 12 atoms): 4 to 14 s each on 16 vCPUs (AMD EPYC).", "r²SCAN+rVV10 relaxation of a slab in our DFT code, 3 runs (18 to 42 atoms): 30 to 89 s each on 16 vCPUs (AMD EPYC).", "r²SCAN+rVV10 single point of a slab in our DFT code, 3 runs (18 to 42 atoms): 13 to 58 s each on 16 vCPUs (AMD EPYC)."]}